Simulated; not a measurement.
{"formula": "Sr2BiF2", "space_group": "I4/mmm", "property": "orbital make-up of the electronic states", "method": {"name": "r²SCAN, with Löwdin's projections of the states", "program": "our DFT code", "known_error": "In our tests on 61 crystals, our DFT code and VASP agreed within 0.05 eV on a centre and 1 point on a share nine times in ten, but another choice of orbitals often changes a share by 10 to 60% of itself, and typically moves a centre by 0.1 eV, or by 0.3 for an early metal's d and 0.7 for a metal's p."}, "notes": ["Our DFT code projects the states on free atoms' orbitals, made orthogonal by Löwdin's method, and our own script averages over energy, so counts and shares are approximate.", "A shell's centre is the mean energy of the middle 80% of its filled states, over all its element's atoms, and its marks are the means around their 10% and 90% points. Its count includes its share of the bonds, so a formally empty shell has one too.", "What a shell has below the lowest energy that is counted, as in the 2s bands of N, O and F, is left out, so its count can be short.", "Energies are from the Fermi level, and states are counted down to −12 eV, or −17 for Bi 6s. A shell may have gaps between its marks, so its centre is a mean and needn't be a level. Weight in a distant band can pull a mark far out, and the centre too.", "Densities of states are of both spins, and are converged to about 5%, except beside narrow peaks and in dips. Those at the Fermi level are averaged over about 0.1 eV, so beside a steep edge they take in its tail.", "The rest of the states lies in shells that aren't named, such as most elements' outer s, or in no orbital, as between the atoms. Most metals' empty p shells aren't projected on, so their neighbours' counts and shares take in part of that weight.", "The empty d shell of Sr is projected on for the shares, and not for the counts.", "The d shell of Sr is wide enough to take in part of the neighbours' states, so its weight at the Fermi level can be too high.", "These states are calculated without spin–orbit coupling, which would split Bi 6p."], "structure": {"cell": {"a": 4.068, "c": 14.386}, "sites": [["Sr", "4e", 0, 0, 0.3477], ["Bi", "2a", 0, 0, 0], ["F", "4d", 0, 0.5, 0.25]], "relaxed_in": "r²SCAN", "starting_structure": "a guess, made by putting other elements into another crystal's structure, and relaxing or resizing it with learned potentials"}, "values": {"filled_shells": {"Bi 6s": {"electrons_per_atom": 1.9, "centre_eV": -10.35, "lower_mark_eV": -10.8, "upper_mark_eV": -9.6}, "Bi 6p": {"electrons_per_atom": 4.4, "centre_eV": -1.69, "lower_mark_eV": -2.7, "upper_mark_eV": -0.7}, "F 2p": {"electrons_per_atom": 5.8, "centre_eV": -6.81, "lower_mark_eV": -7.3, "upper_mark_eV": -6.2}}, "states_at_the_fermi_level_per_eV_per_atom": 0.14, "mean_states_per_eV_per_atom_in_ranges_from_the_fermi_level": {"−1.5 to 0 eV": 0.3, "−0.3 to 0 eV": 0.15, "0 to 0.3 eV": 0.14, "0 to 1.5 eV": 0.13}, "shares_at_the_fermi_level_percent": {"Bi 6p": 73, "Sr 4d": 19, "Bi 6s": 2, "F 2p": 1, "the rest": 5}, "states_at_the_fermi_level_per_eV_per_atom_of_its_element": {"Sr 4d": 0.067, "Bi 6s": 0.013, "Bi 6p": 0.52, "F 2p": 0.002}}, "ground_state": {"method": "r²SCAN", "program": "our DFT code", "energy_above_hull_meV_per_atom": 0, "magnetic_order": "none"}, "notes_on_the_results": {"notes": ["Within 1.5 eV of the Fermi level the density of states, per eV and atom and averaged over about 0.1 eV, is highest (0.84) at −1.40 eV. It stays above half of that from −1.68 to −1.12 eV, which reaches beyond those 1.5 eV. Within 1.5 eV of the Fermi level it is lowest (0.000) at the upper end of that range."]}, "run_times": {"this_property": ["Our DFT code, r²SCAN single point with density of states, 2 runs (5 atoms, 9×9×9 k-mesh, 17×17×17 k-mesh for the density of states): 11 to 14 s each on 16 vCPUs (AMD EPYC).", "Of these, the runs added for the analysis of the shells (methods run: r²SCAN) used 3.7 vCPU-minutes.", "Of these, the runs added for the analysis of the Fermi level (methods run: r²SCAN) used 2.9 vCPU-minutes.", "A calculation may also rest on runs that weren't added for it."]}}